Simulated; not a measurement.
{"series": "Ordered monolayers: R–PO(OH)₂ → RPO₃H* + ½ H₂; bare Cu(111); 3.64 molecules per nm²", "what_changes": "the tail", "about": "These values are gathered from the members' own records, and the series may have further members that aren't given here. A pair of members is compared in the methods that have both. The methods disagree on it if two put it in opposite orders, each by more than any stated margin, and it's otherwise too close to tell if one is within that margin. Signs are counted likewise. A percentage is null where the mean size is within the margin. Agreement between methods doesn't show that they're right.", "quantities": [{"quantity": "the energy of the equation, per molecule, in eV", "methods_and_checks": ["Plane-wave PAW DFT in VASP 6.6.1, at 0 K with no vibrations. rev-vdW-DF2 relaxed the structures, and r²SCAN+rVV10, optB88-vdW and BEEF-vdW are single points on those. These calculations missed our marks against measured monolayers, as their changes of work function are off by 69 to 87%, mostly too negative, and their energies are unchecked. A second, harder search of 55 random layers found a packing over 0.1 eV lower for 3 of them, by up to 0.3 eV (16%). It moved their changes of work function, which depend strongly on the packing, by about 0.14 eV (12%) on average, and by up to 1.6 eV."], "members": [{"member": "R = ethyl", "rev-vdW-DF2": -1.41, "r²SCAN+rVV10": -1.72, "optB88-vdW": -1.58, "BEEF-vdW": -0.93}, {"member": "R = butyl", "rev-vdW-DF2": -1.55, "r²SCAN+rVV10": -1.87, "optB88-vdW": -1.79, "BEEF-vdW": -1.04}, {"member": "R = 1H,1H,2H,2H-perfluorohexyl", "rev-vdW-DF2": -1.69, "r²SCAN+rVV10": -2.1, "optB88-vdW": -2.08, "BEEF-vdW": -1.36}, {"member": "R = pentafluorophenyl", "rev-vdW-DF2": -1.7, "r²SCAN+rVV10": -2.07, "optB88-vdW": -2.03, "BEEF-vdW": -1.27}, {"member": "R = phenyl", "rev-vdW-DF2": -1.62, "r²SCAN+rVV10": -1.95, "optB88-vdW": -1.87, "BEEF-vdW": -1.07}, {"member": "R = octyl", "rev-vdW-DF2": -1.89, "r²SCAN+rVV10": -2.23, "optB88-vdW": -2.27, "BEEF-vdW": -1.26}, {"member": "R = 1H,1H,2H,2H-perfluorodecyl", "rev-vdW-DF2": -1.96, "r²SCAN+rVV10": -2.44, "optB88-vdW": -2.59, "BEEF-vdW": -1.78}, {"member": "R = 11-aminoundecyl", "rev-vdW-DF2": -2.23, "r²SCAN+rVV10": -2.6, "optB88-vdW": -2.75, "BEEF-vdW": -1.48}, {"member": "R = undec-10-enyl", "rev-vdW-DF2": -2.11, "r²SCAN+rVV10": -2.47, "optB88-vdW": -2.58, "BEEF-vdW": -1.4}, {"member": "R = undecyl", "rev-vdW-DF2": -2.14, "r²SCAN+rVV10": -2.5, "optB88-vdW": -2.63, "BEEF-vdW": -1.42}, {"member": "R = 12,12,12-trifluorododecyl", "rev-vdW-DF2": -2.25, "r²SCAN+rVV10": -2.64, "optB88-vdW": -2.81, "BEEF-vdW": -1.54}, {"member": "R = biphenyl-4-yl", "rev-vdW-DF2": -1.94, "r²SCAN+rVV10": -2.27, "optB88-vdW": -2.33, "BEEF-vdW": -1.4}, {"member": "R = dodecyl", "rev-vdW-DF2": -2.23, "r²SCAN+rVV10": -2.59, "optB88-vdW": -2.75, "BEEF-vdW": -1.49}, {"member": "R = octadecyl", "rev-vdW-DF2": -2.74, "r²SCAN+rVV10": -3.09, "optB88-vdW": -3.49, "BEEF-vdW": -1.87}], "agreement": {"margin": 0.1, "all methods": {"on_each_member's_sign": {"agree": 14, "disagree": 0}, "on_each_pair's_order": {"agree": 61, "disagree": 5, "too_close_to_tell": 25}}, "r²SCAN+rVV10 against rev-vdW-DF2": {"on_each_member's_sign": {"agree": 14, "disagree": 0}, "on_each_pair's_order": {"agree": 76, "disagree": 0, "too_close_to_tell": 15}, "mean_difference": -0.363, "mean_absolute_difference_as_percent_of_the_mean_size": 18.5, "mean_absolute_difference_in_changes_between_members_as_percent_of_their_mean_size": 11.3}, "optB88-vdW against rev-vdW-DF2": {"on_each_member's_sign": {"agree": 14, "disagree": 0}, "on_each_pair's_order": {"agree": 76, "disagree": 0, "too_close_to_tell": 15}, "mean_difference": -0.435, "mean_absolute_difference_as_percent_of_the_mean_size": 22.2, "mean_absolute_difference_in_changes_between_members_as_percent_of_their_mean_size": 45.9}, "BEEF-vdW against rev-vdW-DF2": {"on_each_member's_sign": {"agree": 14, "disagree": 0}, "on_each_pair's_order": {"agree": 61, "disagree": 5, "too_close_to_tell": 25}, "mean_difference": 0.582, "mean_absolute_difference_as_percent_of_the_mean_size": 29.7, "mean_absolute_difference_in_changes_between_members_as_percent_of_their_mean_size": 52.9}}}, {"quantity": "the change of work function, in eV", "methods_and_checks": ["Plane-wave PAW DFT in VASP 6.6.1, at 0 K with no vibrations. rev-vdW-DF2 relaxed the structures, and r²SCAN+rVV10, optB88-vdW and BEEF-vdW are single points on those. These calculations missed our marks against measured monolayers, as their changes of work function are off by 69 to 87%, mostly too negative, and their energies are unchecked. A second, harder search of 55 random layers found a packing over 0.1 eV lower for 3 of them, by up to 0.3 eV (16%). It moved their changes of work function, which depend strongly on the packing, by about 0.14 eV (12%) on average, and by up to 1.6 eV."], "members": [{"member": "R = ethyl", "rev-vdW-DF2": -1.02, "r²SCAN+rVV10": -1.07, "optB88-vdW": -0.97, "BEEF-vdW": -0.88}, {"member": "R = butyl", "rev-vdW-DF2": -1.02, "r²SCAN+rVV10": -1.07, "optB88-vdW": -0.97, "BEEF-vdW": -0.88}, {"member": "R = 1H,1H,2H,2H-perfluorohexyl", "rev-vdW-DF2": 0.42, "r²SCAN+rVV10": 0.37, "optB88-vdW": 0.47, "BEEF-vdW": 0.6}, {"member": "R = pentafluorophenyl", "rev-vdW-DF2": 0.24, "r²SCAN+rVV10": 0.15, "optB88-vdW": 0.31, "BEEF-vdW": 0.43}, {"member": "R = phenyl", "rev-vdW-DF2": -1.31, "r²SCAN+rVV10": -1.38, "optB88-vdW": -1.25, "BEEF-vdW": -1.16}, {"member": "R = octyl", "rev-vdW-DF2": -0.96, "r²SCAN+rVV10": -1.02, "optB88-vdW": -0.94, "BEEF-vdW": -0.83}, {"member": "R = 1H,1H,2H,2H-perfluorodecyl", "rev-vdW-DF2": 0.5, "r²SCAN+rVV10": 0.45, "optB88-vdW": 0.55, "BEEF-vdW": 0.67}, {"member": "R = 11-aminoundecyl", "rev-vdW-DF2": -1.92, "r²SCAN+rVV10": -2.0, "optB88-vdW": -1.88, "BEEF-vdW": -1.76}, {"member": "R = undec-10-enyl", "rev-vdW-DF2": -0.72, "r²SCAN+rVV10": -0.77, "optB88-vdW": -0.69, "BEEF-vdW": -0.58}, {"member": "R = undecyl", "rev-vdW-DF2": -1.0, "r²SCAN+rVV10": -1.05, "optB88-vdW": -1.01, "BEEF-vdW": -0.86}, {"member": "R = 12,12,12-trifluorododecyl", "rev-vdW-DF2": 0.3, "r²SCAN+rVV10": 0.26, "optB88-vdW": 0.35, "BEEF-vdW": 0.45}, {"member": "R = biphenyl-4-yl", "rev-vdW-DF2": -0.99, "r²SCAN+rVV10": -1.05, "optB88-vdW": -0.94, "BEEF-vdW": -0.85}, {"member": "R = dodecyl", "rev-vdW-DF2": -0.98, "r²SCAN+rVV10": -1.04, "optB88-vdW": -0.94, "BEEF-vdW": -0.85}, {"member": "R = octadecyl", "rev-vdW-DF2": -0.94, "r²SCAN+rVV10": -0.99, "optB88-vdW": -0.95, "BEEF-vdW": -0.8}], "agreement": {"margin": 0.3, "all methods": {"on_each_member's_sign": {"agree": 12, "disagree": 0, "too_close_to_tell": 2}, "on_each_pair's_order": {"agree": 53, "disagree": 0, "too_close_to_tell": 38}}, "r²SCAN+rVV10 against rev-vdW-DF2": {"on_each_member's_sign": {"agree": 12, "disagree": 0, "too_close_to_tell": 2}, "on_each_pair's_order": {"agree": 55, "disagree": 0, "too_close_to_tell": 36}, "mean_difference": -0.0579, "mean_absolute_difference_as_percent_of_the_mean_size": 6.6, "mean_absolute_difference_in_changes_between_members_as_percent_of_their_mean_size": 1.8}, "optB88-vdW against rev-vdW-DF2": {"on_each_member's_sign": {"agree": 12, "disagree": 0, "too_close_to_tell": 2}, "on_each_pair's_order": {"agree": 53, "disagree": 0, "too_close_to_tell": 38}, "mean_difference": 0.0386, "mean_absolute_difference_as_percent_of_the_mean_size": 4.7, "mean_absolute_difference_in_changes_between_members_as_percent_of_their_mean_size": 3.2}, "BEEF-vdW against rev-vdW-DF2": {"on_each_member's_sign": {"agree": 12, "disagree": 0, "too_close_to_tell": 2}, "on_each_pair's_order": {"agree": 54, "disagree": 0, "too_close_to_tell": 37}, "mean_difference": 0.15, "mean_absolute_difference_as_percent_of_the_mean_size": 17.0, "mean_absolute_difference_in_changes_between_members_as_percent_of_their_mean_size": 2.5}}}]}